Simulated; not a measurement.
{"series": "Adsorption of NHx on Si(100)-(2×1), with one H on each dimer atom", "what_changes": "the number of H", "about": "These values are gathered from the members' own records, and the series may have further members that aren't given here. A pair of members is compared in the methods that have both. The methods disagree on it if two put it in opposite orders, each by more than any stated margin, and it's otherwise too close to tell if one is within that margin. Signs are counted likewise. A percentage is null where the mean size is within the margin. Agreement between methods doesn't show that they're right.", "quantities": [{"quantity": "adsorption energy, in eV", "methods_and_checks": ["Plane-wave PAW DFT, with one adsorbate in a periodic slab's cell. A learned potential proposed the poses, r²SCAN+rVV10 relaxed the best, and the other functionals took its lowest structure, which they relaxed again on metals and left as it was elsewhere, so another form may be lower in them. Each value is for the lowest structure found in which the adsorbate stays whole, counted from the clean slab and the free adsorbate, and is negative for binding. A member that reacted in every start, or in effect in its lowest structure, is missing. Reactions weren't searched for and no barrier was calculated, so a member with no remark on a lower product may be only metastable too. Members can also differ in their cell, as each one's coverage shows, and unlike surfaces in their slab's thickness and in how fully they're ended."], "members": [{"member": "N", "note": "0.8 per nm²; N bonded to the surface's Si at 1.68 Å, with 1 Si–Si bond of the slab opened; its class is unchecked against measurements; its own record has a doubt", "r²SCAN+rVV10": -4.56, "rev-vdW-DF2": -4.87, "RPBE-D3": -4.6, "HSE06-D3": -4.42}, {"member": "NH2", "note": "0.8 per nm²; N bonded to the surface's Si at 1.73 Å, with 1 Si–Si bond of the slab opened; the search also met a lower product of a reaction, at -2.10 eV in r²SCAN+rVV10; that product may have a partly filled band, so its energy may depend more than usual on the coverage; its class is unchecked against measurements; its own record has a doubt", "r²SCAN+rVV10": -1.69, "rev-vdW-DF2": -1.77, "RPBE-D3": -1.6, "HSE06-D3": -1.75, "ωB97M-V": -1.76}, {"member": "NH3", "note": "0.8 per nm²; no bond to the surface; its class is unchecked against measurements", "r²SCAN+rVV10": -0.26, "rev-vdW-DF2": -0.24, "RPBE-D3": -0.22, "HSE06-D3": -0.27, "ωB97M-V": -0.31}], "agreement": {"margin": 0.05, "all methods": {"on_each_member's_sign": {"agree": 3, "disagree": 0}, "on_each_pair's_order": {"agree": 3, "disagree": 0}}, "rev-vdW-DF2 against r²SCAN+rVV10": {"on_each_member's_sign": {"agree": 3, "disagree": 0}, "on_each_pair's_order": {"agree": 3, "disagree": 0}, "mean_difference": -0.123, "mean_absolute_difference_as_percent_of_the_mean_size": 6.3, "mean_absolute_difference_in_changes_between_members_as_percent_of_their_mean_size": 7.7}, "RPBE-D3 against r²SCAN+rVV10": {"on_each_member's_sign": {"agree": 3, "disagree": 0}, "on_each_pair's_order": {"agree": 3, "disagree": 0}, "mean_difference": 0.03, "mean_absolute_difference_as_percent_of_the_mean_size": 2.6, "mean_absolute_difference_in_changes_between_members_as_percent_of_their_mean_size": 3.0}, "HSE06-D3 against r²SCAN+rVV10": {"on_each_member's_sign": {"agree": 3, "disagree": 0}, "on_each_pair's_order": {"agree": 3, "disagree": 0}, "mean_difference": 0.0233, "mean_absolute_difference_as_percent_of_the_mean_size": 3.2, "mean_absolute_difference_in_changes_between_members_as_percent_of_their_mean_size": 4.7}, "ωB97M-V against r²SCAN+rVV10": {"on_each_member's_sign": {"agree": 2, "disagree": 0}, "on_each_pair's_order": {"agree": 1, "disagree": 0}, "mean_difference": -0.06, "mean_absolute_difference_as_percent_of_the_mean_size": 6.2, "mean_absolute_difference_in_changes_between_members_as_percent_of_their_mean_size": 1.4}}}]}